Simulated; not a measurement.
{"subject": "a clean grain boundary", "material": "WC (WC type)", "boundary": "(40-43) twin boundary", "method": "Plane-wave PAW DFT in our DFT code, at 0 K, without vibrations or spin–orbit coupling. The cell is a periodic bicrystal of 92 atoms, with two equivalent boundaries about 12 Å apart. r²SCAN relaxed its atoms (to 0.01 eV/Å, from a shaken start in place of the program's test for saddles) and its third vector, with the other two held at r²SCAN's bulk lattice. The boundary's energy is the bicrystal's excess over the perfect crystal, on the same k-points in the plane. The work of separation is the energy to part one boundary into two faces in the same repeat, so it has no plastic work and no larger reconstruction. The faces are as the cut leaves them, and may keep part of the boundary. r²SCAN relaxed the faces on a coarser mesh, and their energy is on the bicrystal's. The values in PBEsol and RPBE are single points on r²SCAN's structures, scaled evenly to each method's own bulk volume. The bicrystal's mesh has 88 k-points, a Gaussian smearing of 0.15 eV is extrapolated to none, and the smooth cutoff's middle is 450 eV in r²SCAN, 450 eV in PBEsol and 450 eV in RPBE. The search for lower electronic states was on for these energies.", "search": "Potentials only proposed the structures. 1,408 trials, many with annealing, varied the grains' slide and the boundary's number of atoms, in repeats of up to 2 coincidence cells, at the crystal's own composition. Most ran on the learned potential NEP89, and the learned potential PET-MAD ranked the best. The first two searches, which were independent, ended on the same energy. r²SCAN relaxed 3 candidates, and this is the lowest that ended soundly, or the simplest within 0.003 J/m² plus 0.7% of it. The cut is the weakest that the potential found among 82 flat and wavy ones.", "lab_check": "Our energies of conducting compounds' boundaries have no lab check, as we found no usable measurement.", "our_tests": "These are of samples from all our crystals. Of 62 boundaries searched again, about three times as long and from other seeds, 4 fell by 3 to 5% in energy and no other by over 1%. In 30, grains 1.7 times as thick changed the energy by 1.3% on average (at most 6.5%), and the excess volume by 0.03 Å (10% of its mean). Relaxing 13 again, with no symmetry and the program's own tolerances and test for saddles, left 12 within 0.5%, while one grain of the other transformed. On six, VASP's r²SCAN was within 3% of our DFT code's in the work of separation, and in the energy within 4%, or 0.003 J/m² for a twin of 0.02.", "doubts": ["Its work of separation is an upper bound, as a larger repeat or a further search may find a weaker cut."], "geometry": {"relation": "The upper grain is the lower one turned by 180° about the boundary's normal.", "disorientation_deg": 67, "lower_grain's_directions": {"x": "[1-210]", "y": "[30-3-8]"}, "r²SCAN_lattice_constants_A": [2.913, 2.913, 2.836], "in_series": ["twins by 180° on planes through [1-210], at 113° (twice the plane's angle to (0001))", "twins by 180° about the boundary's normal"]}, "boundary_energy_J_m2": {"r²SCAN": 3.666, "PBEsol": 3.636, "RPBE": 3.348}, "work_of_separation_J_m2": {"r²SCAN": 4.36, "PBEsol": 4.74, "RPBE": 3.7}, "agreement": "The methods agree on the sign of the boundary's energy, and span 9% of r²SCAN's value. The methods agree on the sign of the work of separation, and span 24% of r²SCAN's value.", "r²SCAN_plain_faces": {"about": "r²SCAN relaxed the perfect crystal's slab, 14 Å thick or more and in its smallest repeat, at the flat cut on this plane that the potential found weakest. Where the grains' planes differ, it's the mean of their two slabs. The work to those faces is the work of that cleaving less the boundary's energy.", "work_of_cleaving_the_perfect_crystal_J_m2": 8.02, "work_of_separation_to_those_faces_J_m2": 4.35}, "r²SCAN_form": {"about": "A bond joins unlike atoms within 2.75 Å, so any between like atoms go uncounted. An atom is disturbed if its nearest shells, of twelve or more atoms, lie, as a root mean square, over a tenth of the shortest bond from their places in either grain. A hole's radius is the distance from its middle to the nearest nucleus. Counts are for one boundary.", "excess_volume_A3_per_A2": 0.24, "repeat_in_coincidence_cells": 1, "repeat's_area_A2": 39.7, "the_boundary's_plane_is": "no mirror or glide plane", "disturbed_atoms_per_nm2": 40.3, "net_bonds_missing_per_nm2": 12.6, "bonds_cut_in_separation_per_nm2": 15.1, "shortest_distances_A": {"bicrystal": {"C–C": 1.48, "C–W": 2.1, "W–W": 2.62}, "bulk": {"C–C": 2.84, "C–W": 2.2, "W–W": 2.84}}, "roomiest_hole's_radius_A": {"bicrystal": 2.09, "bulk": 1.82}}, "r²SCAN_sites": {"about": "The 12 most disturbed of the boundary's unlike sites, and then the bulk's.", "columns": ["element", "height_over_the_boundary_A", "in_each_repeat", "bonds", "shortest_bond_A", "mean_bond_A", "voronoi_volume_A3", "bader_charge_e"], "rows": [["C", 1.47, 1, 5, 2.12, 2.15, 11.8, -1.37], ["W", -0.95, 1, 4, 2.12, 2.16, 12.7, 1.18], ["C", -0.32, 1, 5, 2.22, 2.24, 9.3, -1.08], ["C", 0.66, 1, 4, 2.15, 2.26, 10.5, -0.95], ["W", -1.38, 1, 6, 2.16, 2.24, 11.2, 1.37], ["W", 1.63, 1, 6, 2.14, 2.2, 10.3, 1.37], ["C", -1.17, 1, 5, 2.12, 2.12, 11.2, -1.42], ["C", -1.44, 1, 7, 2.21, 2.29, 10.2, -1.47], ["C", 0.32, 1, 6, 2.1, 2.21, 10.2, -1.42], ["W", -0.47, 1, 5, 2.13, 2.18, 11.1, 1.25], ["W", 1.9, 1, 5, 2.21, 2.21, 12.4, 1.29], ["W", 0.42, 1, 6, 2.18, 2.26, 10.9, 1.17], ["W", "bulk", null, 6, 2.2, 2.2, 10.4, 1.49], ["C", "bulk", null, 6, 2.2, 2.2, 10.4, -1.49]]}, "r²SCAN_other_forms": [{"repeat_in_coincidence_cells": 1, "boundary_energy_J_m2": 3.679, "excess_volume_A3_per_A2": 0.19}, {"repeat_in_coincidence_cells": 1, "boundary_energy_J_m2": 3.947, "excess_volume_A3_per_A2": 0.19}], "r²SCAN_structure": {"about": "The relaxed bicrystal, in Cartesian Å. One boundary lies at z = 12.30, and the other at about 0.", "cell": [[2.913, 0.0, 0.0], [-1.456, 13.635, 0.0], [0.0, 0.0, 24.601]], "atoms": ["C 0.73 10.95 0.32", "W -0.73 9.26 0.42", "C 0.73 0.91 0.66", "W 0.73 12.97 0.87", "C 2.18 4.63 1.47", "W 0.73 3.08 1.63", "C 0.73 8.46 1.83", "W 2.18 6.80 1.90", "C -0.73 12.29 2.37", "W 0.73 10.61 2.48", "W 0.73 0.70 3.02", "C 2.18 2.31 3.04", "C 0.73 6.13 3.42", "W 2.18 4.47 3.58", "C -0.73 9.88 3.95", "W 0.73 8.22 4.03", "C 0.73 13.63 4.51", "W -0.73 11.99 4.58", "C 0.73 3.75 5.07", "W 2.18 2.10 5.17", "C -0.73 7.52 5.52", "W 0.73 5.87 5.64", "C 0.73 11.27 6.06", "W -0.73 9.63 6.13", "C 0.73 1.39 6.64", "W 0.73 13.38 6.70", "C 2.18 5.15 7.14", "W 0.73 3.51 7.26", "C 0.73 8.92 7.60", "W -0.73 7.26 7.70", "C -0.73 12.67 8.21", "W 0.73 11.04 8.25", "C 2.18 2.80 8.75", "W 0.73 1.12 8.82", "C 0.73 6.55 9.19", "W 2.18 4.92 9.34", "C -0.73 10.37 9.69", "W 0.73 8.67 9.76", "C 2.18 0.40 10.26", "W -0.73 12.42 10.44", "C 0.73 4.24 10.86", "W 2.18 2.46 10.92", "C -0.73 7.94 11.13", "W 0.73 6.43 11.35", "W -0.73 9.95 11.83", "C 0.73 11.62 11.98", "C 0.73 2.69 12.62", "W 2.18 4.37 12.72", "C 0.73 12.73 12.96", "W 0.73 0.67 13.17", "C -0.73 9.00 13.77", "W 0.73 10.56 13.93", "C 0.73 5.17 14.13", "W -0.73 6.84 14.20", "C 2.18 1.35 14.67", "W 0.73 3.03 14.78", "W 0.73 12.94 15.32", "C -0.73 11.32 15.34", "C 0.73 7.50 15.72", "W -0.73 9.17 15.88", "C 2.18 3.76 16.25", "W 0.73 5.42 16.33", "C 0.73 0.00 16.82", "W 2.18 1.65 16.88", "C 0.73 9.89 17.37", "W -0.73 11.53 17.47", "C 2.18 6.12 17.82", "W 0.73 7.77 17.94", "C 0.73 2.36 18.36", "W 2.18 4.01 18.43", "C 0.73 12.25 18.95", "W 0.73 0.26 19.00", "C -0.73 8.49 19.45", "W 0.73 10.13 19.56", "C 0.73 4.72 19.90", "W 2.18 6.37 20.00", "C 2.18 0.96 20.51", "W 0.73 2.59 20.55", "C -0.73 10.84 21.05", "W 0.73 12.51 21.12", "C 0.73 7.08 21.49", "W -0.73 8.72 21.64", "C 2.18 3.26 21.99", "W 0.73 4.96 22.06", "C -0.73 13.23 22.56", "W 2.18 1.22 22.74", "C 0.73 9.39 23.16", "W -0.73 11.17 23.22", "C 2.18 5.69 23.43", "W 0.73 7.21 23.65", "W 2.18 3.69 24.13", "C 0.73 2.01 24.28"]}, "notes_on_the_results": {"doubts": ["In r²SCAN the cleaved cell is spin-polarised."]}, "run_times": ["search for the boundary's low forms, on the learned potential NEP89 (in LAMMPS) and the learned potential PET-MAD, 2 runs: 990 to 1,008 s each on 16 vCPUs (AMD EPYC).", "r²SCAN relaxation of the bulk, in our DFT code (2 atoms): 23 s on 16 vCPUs (AMD EPYC).", "r²SCAN relaxation of one form of the boundary, with single points of it and of the perfect crystal, in our DFT code, 3 runs (92 atoms): 313 to 543 s each on 16 vCPUs (AMD EPYC, Intel Xeon).", "r²SCAN single points of the bicrystal and the perfect crystal, in our DFT code (92 atoms): 2,214 s on 16 vCPUs (Intel Xeon).", "search for the weakest cut, on the learned potential PET-MAD (92 atoms): 131 s on 16 vCPUs (Intel Xeon).", "r²SCAN relaxation and single point of the cleaved cell, in our DFT code, 2 runs (54 to 92 atoms): 91 to 199 s each on one H100.", "PBEsol relaxation of the bulk, in our DFT code (2 atoms): 26 s on 16 vCPUs (AMD EPYC).", "PBEsol single points of the bicrystal and the perfect crystal, in our DFT code (92 atoms): 37 s on one H100.", "PBEsol single point of the cleaved cell, in our DFT code (92 atoms): 40 s on one H100.", "RPBE relaxation of the bulk, in our DFT code (2 atoms): 22 s on 16 vCPUs (AMD EPYC).", "RPBE single points of the bicrystal and the perfect crystal, in our DFT code (92 atoms): 47 s on one H100.", "RPBE single point of the cleaved cell, in our DFT code (92 atoms): 73 s on one H100.", "r²SCAN single points of the bicrystal and the perfect crystal, in our DFT code, 2 runs (92 atoms): 66 to 68 s each on one H100.", "search for the perfect crystal's weakest flat cut, on the learned potential PET-MAD (54 atoms): 41 s on 8 vCPUs (AMD EPYC)."]}